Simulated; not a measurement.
{"series": "The cleavage of B2 NiAl on (1 1 0), with guests between sites, 1 in 4 cells", "what_changes": "the guest", "about": "These values are gathered from the members' own records, and the series may have further members that aren't given here. A pair of members is compared in the methods that have both. The methods disagree on it if two put it in opposite orders, each by more than any stated margin, and it's otherwise too close to tell if one is within that margin. Signs are counted likewise. A percentage is null where the mean size is within the margin. Agreement between methods doesn't show that they're right.", "quantities": [{"quantity": "the change in the relaxed work of separation, in eV for each guest", "methods_and_checks": ["The work of separation is the energy to part the crystal at a cut, per unit area, and so is the sum of the two new faces' energies. The rigid one moves the two sides apart with no atom relaxed, and the traction is its slope with the opening. The relaxed work's change for each guest is the guest's energy on the new face less that in the crystal, which is the segregation energy in Rice and Wang's theory of embrittlement. A negative one weakens the crystal. The number of guests is fixed, as in a fast fracture, and every cell is neutral. r²SCAN relaxed a member in VASP 6.6.1 (a patched build), and any other functional is a single point on its structures, strained to its own lattice but for HSE06 and r²SCAN+rVV10. Values of this sort haven't been checked against measurements."], "members": [{"member": "H", "r2SCAN": -1.19, "PBEsol": -1.09, "RPBE": -1.06, "r2SCAN+rVV10": -1.18}, {"member": "B", "r2SCAN": -1.97, "PBEsol": -1.72, "RPBE": -1.64, "r2SCAN+rVV10": -1.97}, {"member": "C", "note": "From either of two starts, a single point for PBEsol's value kept under half the moments of the state that it repeats, so it may be another magnetic state's. From either of two starts, a single point for RPBE's value kept under half the moments of the state that it repeats, so it may be another magnetic state's. ", "r2SCAN": -1.82, "PBEsol": -1.64, "RPBE": -1.56, "r2SCAN+rVV10": -1.8}, {"member": "O", "r2SCAN": -2.69, "PBEsol": -2.61, "RPBE": -2.57, "r2SCAN+rVV10": -2.65}], "agreement": {"margin": 0.03, "all methods": {"on_each_member's_sign": {"agree": 4, "disagree": 0}, "on_each_pair's_order": {"agree": 6, "disagree": 0}}, "PBEsol against r2SCAN": {"on_each_member's_sign": {"agree": 4, "disagree": 0}, "on_each_pair's_order": {"agree": 6, "disagree": 0}, "mean_difference": 0.153, "mean_absolute_difference_as_percent_of_the_mean_size": 8.0, "mean_absolute_difference_in_changes_between_members_as_percent_of_their_mean_size": 12.7}, "RPBE against r2SCAN": {"on_each_member's_sign": {"agree": 4, "disagree": 0}, "on_each_pair's_order": {"agree": 6, "disagree": 0}, "mean_difference": 0.21, "mean_absolute_difference_as_percent_of_the_mean_size": 11.0, "mean_absolute_difference_in_changes_between_members_as_percent_of_their_mean_size": 16.3}, "r2SCAN+rVV10 against r2SCAN": {"on_each_member's_sign": {"agree": 4, "disagree": 0}, "on_each_pair's_order": {"agree": 6, "disagree": 0}, "mean_difference": 0.0175, "mean_absolute_difference_as_percent_of_the_mean_size": 0.9, "mean_absolute_difference_in_changes_between_members_as_percent_of_their_mean_size": 2.8}}}, {"quantity": "the change in the peak of the rigid traction, in per cent", "methods_and_checks": ["The work of separation is the energy to part the crystal at a cut, per unit area, and so is the sum of the two new faces' energies. The rigid one moves the two sides apart with no atom relaxed, and the traction is its slope with the opening. The relaxed work's change for each guest is the guest's energy on the new face less that in the crystal, which is the segregation energy in Rice and Wang's theory of embrittlement. A negative one weakens the crystal. The number of guests is fixed, as in a fast fracture, and every cell is neutral. r²SCAN relaxed a member in VASP 6.6.1 (a patched build), and any other functional is a single point on its structures, strained to its own lattice but for HSE06 and r²SCAN+rVV10. Values of this sort haven't been checked against measurements."], "members": [{"member": "H", "r2SCAN": -4.3, "PBEsol": -4.8, "RPBE": -4.6, "r2SCAN+rVV10": -3.9}, {"member": "B", "r2SCAN": -0.4, "PBEsol": 0.9, "RPBE": 1.3, "r2SCAN+rVV10": -0.1}, {"member": "C", "note": "From either of two starts, a single point for PBEsol's value kept under half the moments of the state that it repeats, so it may be another magnetic state's. From either of two starts, a single point for RPBE's value kept under half the moments of the state that it repeats, so it may be another magnetic state's. ", "r2SCAN": 7.8, "PBEsol": 9.5, "RPBE": 10.0, "r2SCAN+rVV10": 7.9}, {"member": "O", "r2SCAN": -4.4, "PBEsol": -4.8, "RPBE": -6.0, "r2SCAN+rVV10": -4.0}], "agreement": {"margin": 1.0, "all methods": {"on_each_member's_sign": {"agree": 3, "disagree": 0, "too_close_to_tell": 1}, "on_each_pair's_order": {"agree": 5, "disagree": 0, "too_close_to_tell": 1}}, "PBEsol against r2SCAN": {"on_each_member's_sign": {"agree": 3, "disagree": 0, "too_close_to_tell": 1}, "on_each_pair's_order": {"agree": 5, "disagree": 0, "too_close_to_tell": 1}, "mean_difference": 0.525, "mean_absolute_difference_as_percent_of_the_mean_size": 23.1, "mean_absolute_difference_in_changes_between_members_as_percent_of_their_mean_size": 20.5}, "RPBE against r2SCAN": {"on_each_member's_sign": {"agree": 3, "disagree": 0, "too_close_to_tell": 1}, "on_each_pair's_order": {"agree": 5, "disagree": 0, "too_close_to_tell": 1}, "mean_difference": 0.5, "mean_absolute_difference_as_percent_of_the_mean_size": 34.3, "mean_absolute_difference_in_changes_between_members_as_percent_of_their_mean_size": 33.1}, "r2SCAN+rVV10 against r2SCAN": {"on_each_member's_sign": {"agree": 3, "disagree": 0, "too_close_to_tell": 1}, "on_each_pair's_order": {"agree": 5, "disagree": 0, "too_close_to_tell": 1}, "mean_difference": 0.3, "mean_absolute_difference_as_percent_of_the_mean_size": 7.1, "mean_absolute_difference_in_changes_between_members_as_percent_of_their_mean_size": 2.5}}}]}